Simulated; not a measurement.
{"series": "Wet etching by water, helped by acetic acid, with 3 further water molecules: SiF₃ bound to SiH₃ through a bridge", "what_changes": "the bridge", "about": "These values are gathered from the members' own records, and the series may have further members that aren't given here. A pair of members is compared in the methods that have both. The methods disagree on it if two put it in opposite orders, each by more than any stated margin, and it's otherwise too close to tell if one is within that margin. Signs are counted likewise. A percentage is null where the mean size is within the margin. Agreement between methods doesn't show that they're right.", "quantities": [{"quantity": "the free-energy barrier at 25 °C, in kJ/mol, as the largest rise from the separate reactants, their complex or an intermediate", "methods_and_checks": ["Each cluster is a free molecule, whose name gives the bond that breaks after a dash, or as atoms 1 and 2 of its SMILES, and one step's rate isn't a film's etch rate. The functionals' values are def2-TZVPD single points by PySCF 2.15.1, in SMD water unless another continuum is named, on B3LYP-D4's structures, which a learned potential proposed, and with B3LYP-D4's vibrations. Any CCSD(T) is Psi4 1.11's DLPNO, with MP2's correction to the basis limit and ωB97M-V's solvation. The separate reactants are the cluster alone, and the etchant with its waters, each at 1 mol/L but for water, which is pure. Every method's barrier is along the path whose top is the lowest found by ωB97M-V, though it may start from a minimum beside that path, and every method's highest free energy is on that same path, which needn't be the lowest by the other methods. These calculations missed their check against measurements. ωB97M-V's barriers are 13 kJ/mol (17%) off on average for molecules in water, and order 49 of 53 clearly different pairs rightly, but its differences are about as far off as the measured ones are large. Against films' etch rates it's 27 kJ/mol (30%) off for Si, Ge and their compounds, and 44 (54%) too low for metals' oxides. It orders only 24 of 35 clear pairs of films rightly, and wrongly makes nitride faster than silica in dilute HF, and Ge slower than Si in H₂O₂.", "Water's own path also runs in such a bath, so a barrier above water's doesn't mean that this etchant slows the step."], "members": [{"member": "SiF₃–OSiH₃", "note": "Associative.", "ωB97M-V": 34.4, "PBE0-D3(BJ)": 38.2, "r²SCAN-D4": 29.7, "LC-ωPBE-D3(BJ)": 35.7, "ωB97M-V in C-PCM": 40.3}, {"member": "SiF₃–NHSiH₃", "note": "Associative. Its record lists a doubt.", "ωB97M-V": 31.2, "PBE0-D3(BJ)": 32.7, "r²SCAN-D4": 29.7, "LC-ωPBE-D3(BJ)": 35.1, "ωB97M-V in C-PCM": 41.6}, {"member": "SiF₃–N(SiH₃)₂", "note": "Associative.", "ωB97M-V": 41.2, "PBE0-D3(BJ)": 46.7, "r²SCAN-D4": 40.3, "LC-ωPBE-D3(BJ)": 46.7, "ωB97M-V in C-PCM": 45.7}], "agreement": {"margin": 4.0, "all methods": {"on_each_member's_sign": {"agree": 3, "disagree": 0}, "on_each_pair's_order": {"agree": 2, "disagree": 0, "too_close_to_tell": 1}}, "PBE0-D3(BJ) against ωB97M-V": {"on_each_member's_sign": {"agree": 3, "disagree": 0}, "on_each_pair's_order": {"agree": 2, "disagree": 0, "too_close_to_tell": 1}, "mean_difference": 3.6, "mean_absolute_difference_as_percent_of_the_mean_size": 10.1, "mean_absolute_difference_in_changes_between_members_as_percent_of_their_mean_size": 40.0}, "r²SCAN-D4 against ωB97M-V": {"on_each_member's_sign": {"agree": 3, "disagree": 0}, "on_each_pair's_order": {"agree": 2, "disagree": 0, "too_close_to_tell": 1}, "mean_difference": -2.37, "mean_absolute_difference_as_percent_of_the_mean_size": 6.6, "mean_absolute_difference_in_changes_between_members_as_percent_of_their_mean_size": 38.0}, "LC-ωPBE-D3(BJ) against ωB97M-V": {"on_each_member's_sign": {"agree": 3, "disagree": 0}, "on_each_pair's_order": {"agree": 2, "disagree": 0, "too_close_to_tell": 1}, "mean_difference": 3.57, "mean_absolute_difference_as_percent_of_the_mean_size": 10.0, "mean_absolute_difference_in_changes_between_members_as_percent_of_their_mean_size": 42.0}, "ωB97M-V in C-PCM against ωB97M-V": {"on_each_member's_sign": {"agree": 3, "disagree": 0}, "on_each_pair's_order": {"agree": 2, "disagree": 0, "too_close_to_tell": 1}, "mean_difference": 6.93, "mean_absolute_difference_as_percent_of_the_mean_size": 19.5, "mean_absolute_difference_in_changes_between_members_as_percent_of_their_mean_size": 59.0}}}, {"quantity": "the path's highest free energy above the separate reactants at 25 °C, in kJ/mol", "methods_and_checks": ["Each cluster is a free molecule, whose name gives the bond that breaks after a dash, or as atoms 1 and 2 of its SMILES, and one step's rate isn't a film's etch rate. The functionals' values are def2-TZVPD single points by PySCF 2.15.1, in SMD water unless another continuum is named, on B3LYP-D4's structures, which a learned potential proposed, and with B3LYP-D4's vibrations. Any CCSD(T) is Psi4 1.11's DLPNO, with MP2's correction to the basis limit and ωB97M-V's solvation. The separate reactants are the cluster alone, and the etchant with its waters, each at 1 mol/L but for water, which is pure. Every method's barrier is along the path whose top is the lowest found by ωB97M-V, though it may start from a minimum beside that path, and every method's highest free energy is on that same path, which needn't be the lowest by the other methods. These calculations missed their check against measurements. ωB97M-V's barriers are 13 kJ/mol (17%) off on average for molecules in water, and order 49 of 53 clearly different pairs rightly, but its differences are about as far off as the measured ones are large. Against films' etch rates it's 27 kJ/mol (30%) off for Si, Ge and their compounds, and 44 (54%) too low for metals' oxides. It orders only 24 of 35 clear pairs of films rightly, and wrongly makes nitride faster than silica in dilute HF, and Ge slower than Si in H₂O₂.", "Water's own path also runs in such a bath, so a barrier above water's doesn't mean that this etchant slows the step."], "members": [{"member": "SiF₃–OSiH₃", "ωB97M-V": 34.4, "PBE0-D3(BJ)": 38.2, "r²SCAN-D4": 29.7, "LC-ωPBE-D3(BJ)": 35.7, "ωB97M-V in C-PCM": 40.3}, {"member": "SiF₃–NHSiH₃", "ωB97M-V": 31.2, "PBE0-D3(BJ)": 32.7, "r²SCAN-D4": 29.7, "LC-ωPBE-D3(BJ)": 35.1, "ωB97M-V in C-PCM": 41.6}, {"member": "SiF₃–N(SiH₃)₂", "ωB97M-V": 41.2, "PBE0-D3(BJ)": 46.7, "r²SCAN-D4": 40.3, "LC-ωPBE-D3(BJ)": 46.7, "ωB97M-V in C-PCM": 45.7}], "agreement": {"margin": 4.0, "all methods": {"on_each_member's_sign": {"agree": 3, "disagree": 0}, "on_each_pair's_order": {"agree": 2, "disagree": 0, "too_close_to_tell": 1}}, "PBE0-D3(BJ) against ωB97M-V": {"on_each_member's_sign": {"agree": 3, "disagree": 0}, "on_each_pair's_order": {"agree": 2, "disagree": 0, "too_close_to_tell": 1}, "mean_difference": 3.6, "mean_absolute_difference_as_percent_of_the_mean_size": 10.1, "mean_absolute_difference_in_changes_between_members_as_percent_of_their_mean_size": 40.0}, "r²SCAN-D4 against ωB97M-V": {"on_each_member's_sign": {"agree": 3, "disagree": 0}, "on_each_pair's_order": {"agree": 2, "disagree": 0, "too_close_to_tell": 1}, "mean_difference": -2.37, "mean_absolute_difference_as_percent_of_the_mean_size": 6.6, "mean_absolute_difference_in_changes_between_members_as_percent_of_their_mean_size": 38.0}, "LC-ωPBE-D3(BJ) against ωB97M-V": {"on_each_member's_sign": {"agree": 3, "disagree": 0}, "on_each_pair's_order": {"agree": 2, "disagree": 0, "too_close_to_tell": 1}, "mean_difference": 3.57, "mean_absolute_difference_as_percent_of_the_mean_size": 10.0, "mean_absolute_difference_in_changes_between_members_as_percent_of_their_mean_size": 42.0}, "ωB97M-V in C-PCM against ωB97M-V": {"on_each_member's_sign": {"agree": 3, "disagree": 0}, "on_each_pair's_order": {"agree": 2, "disagree": 0, "too_close_to_tell": 1}, "mean_difference": 6.93, "mean_absolute_difference_as_percent_of_the_mean_size": 19.5, "mean_absolute_difference_in_changes_between_members_as_percent_of_their_mean_size": 59.0}}}]}